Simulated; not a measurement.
{"formula": "Ra2AgCl6", "space_group": "P2_1/c", "property": "Bader charges", "method": {"name": "r²SCAN+rVV10, with Bader's analysis of the density", "program": "our DFT code", "known_error": "In our tests on over 100 crystals, our DFT code's and VASP's mean charges of an element differed by 0.01 e in the median, and by about 0.3 e at most, in perchlorates, where our DFT code's match a calculation with all the electrons."}, "notes": ["Sites are numbered by element in the order of the structure's list, and are given only where an element's atoms differ by 0.05 e or more.", "A Bader charge is not an oxidation state: in a salt it's usually smaller, and in an alloy it also counts how the atoms share the space.", "Our own script averages the atoms' charges, and gives any maximum of the density on a bond between two like atoms of a non-metal or metalloid to those atoms.", "The values leave out spin–orbit coupling.", "The remaining notes are on the crystal's structure and ground state.", "Nearly all the compounds of Ra from which the hull is built are copies of like elements' compounds, so a missing competing phase is likelier than usual.", "Without a U, the gap in r²SCAN+rVV10 of a compound with moments on an open d shell can be several times too narrow.", "r²SCAN+rVV10 can choose the wrong magnetic order, or give one to a crystal that really has none."], "caution": "The crystal's structure or ground state is in some doubt; see the notes after the results.", "values": {"mean_charges_e": {"Ag": 0.81, "Ra": 1.66, "Cl": -0.69}, "charges_of_unlike_sites_e": {"Cl1": -0.79, "Cl2": -0.63, "Cl3": -0.65}, "mean_basin_volumes_Å3": {"Ag": 16.8, "Ra": 29.7, "Cl": 31.6}}, "structure": {"cell": {"a": 6.425, "b": 8.593, "c": 11.495, "beta": 122.59}, "sites": [["Ag", "2a", 0, 0, 0], ["Ra", "4e", 0.2944, 0.114, 0.7345], ["Cl", "4e", 0.2171, 0.6859, 0.0526], ["Cl", "4e", 0.17, 0.0155, 0.2493], ["Cl", "4e", 0.3667, 0.1514, 0.0396]], "relaxed_in": "r²SCAN+rVV10", "starting_structure": "a guess, made by putting other elements into another crystal's structure, with its cell estimated from like compounds, by learned potentials and a fit to DFT's volumes"}, "ground_state": {"method": "r²SCAN+rVV10", "program": "our DFT code", "energy_above_hull_meV_per_atom": 7, "magnetic_order": "ferromagnetic", "kind_of_order_is_decided_in_this_method": false}, "notes_on_the_results": {"notes": ["The remaining notes are on the crystal's structure and ground state.", "The crystal's relaxation moved far from the starting structure.", "The magnetic order is undecided, since the lowest states are too close to rank with confidence.", "The gap depends on the order: in r²SCAN+rVV10 and on the same k-points, another state, with opposed spins and no net moment, has a gap that is 0.06 eV wider."]}, "run_times": {"this_property": ["Our DFT code, r²SCAN+rVV10 single point with Bader charges (18 atoms, 96 k-points, spin-polarised): 55 s on 16 vCPUs (Intel Xeon)."]}}